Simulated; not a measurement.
{"subject": "Diffusion of Cl in place of Al, with one Al vacancy, along the coincidence interface of Al3Sc(111) with N-terminated WC-type TaN(0001)", "series": ["Vacancies, alone or with a guest, diffusing along the coincidence interface of Al3Sc(111) with N-terminated WC-type TaN(0001), in which the moving element changes", "Diffusion of Cl in place of Al, with one Al vacancy, along interfaces of Al3Sc (L12), in which the liner or cap changes"], "method": "Plane-wave PAW r²SCAN, at a cutoff of 510 eV, with no spin–orbit coupling, zero-point energy, tunnelling or entropy. The periodic cell has 156 sites and one defect, 10.0 Å from its images. Its size is fixed, as are the atoms at its second interface, 13.1 Å away through the Al3Sc and 9.9 Å on the other side. The perfect crystal's cell has 108 sites, and meshes that are about as dense. A learned potential proposed the defect's forms and the hops between them, some of several atoms at once, from 4.5 Å into the Al3Sc, where heights are negative, to 1.0 Å beyond the interface. The guest wasn't tried on the sites of the TaN or inside that, where it may lie lower. An optimiser of ours then relaxed on r²SCAN's forces the forms that might be lowest, and the forms and saddles of the lowest routes, aiming at 0.03 eV/Å, on 4 k-points and with a Gaussian smearing of 0.25 eV. Those runs had no spin. It passed by those of the host's hops that the potential, corrected by the case's DFT results, put about 0.3 eV or more under their route's top. Hops in which atoms pass from site to site in a ring round the cell, or that take an antisite about half its width from the rest of the defect, were left out. Each relaxed hop was traced from end to end, in steps that move no atom by more than about 1 Å, so a short one may have no points but its ends and its top. No frequencies were calculated. Each energy is a single point on 28 k-points, with a search for lower electronic states, extrapolated from a smearing of 0.15 eV. There the program solves a few k-points and interpolates to the rest, and the search's trials take a coarser mesh. The other methods are such single points on r²SCAN's deciding structures, on 28 k-points, scaled to their own volume of Al3Sc: PBEsol (480 eV, lengths × 0.9961) and RPBE (480 eV, lengths × 1.0128). Lengths, charges and moments are r²SCAN's. A route is a chain of hops that carries Cl on without end, at least partly along the named direction, and its migration barrier is its highest point over that defect's lowest form. A guest and its vacancy or extra atom travel together, within about half the cell's width, so routes on which they part are left out. Of the host's atoms only Al was sent from site to site, so forms and routes with antisites weren't sought, though any that turned up count. They could raise or lower the barrier. Each migration barrier counts from the lowest state in its own cell, so where the interface binds the mover it can have a higher one than the crystal and still carry more.", "known_errors": "In random cases without a gap, a second search, twice as hard and on another potential, changed the easiest direction's value by 0.03 eV on average (2% of the mean value), and by over 0.1 eV in 4 of 32, and the other direction's by 0.02 eV on average (1% of the mean value), and by over 0.1 eV in 3 of 32. In tests, mostly of metals' grain boundaries, a new search in a cell of about twice the area changed the easiest direction's value by 0.15 eV on average (8% of the mean value), and by over 0.1 eV in 7 of 12, and the other direction's by 0.13 eV on average (6% of the mean value), and by over 0.1 eV in 3 of 11. One ordered boundary or interface at 0 K isn't a real one, which is more disordered and has many routes. ", "lab_check": "This sort missed its lab check, of activation energies along wires' interfaces. Differences between liners or caps were off by 0.39 eV, or 128% of their measured size. Real liners and caps are often amorphous, and ours are crystals.", "clean_interface": {"method": "r²SCAN", "surface_cells_of_wire_and_partner": [1, 4], "angle_between_their_shortest_lattice_vectors_deg": 0.0, "wire_strain_percent": 0, "partner_principal_strains_percent": [-1.6, -1.6], "wire_thickness_A": 13.1, "partner_thickness_A": 9.9, "wire_atoms_in_a_full_layer": 12, "wire_atoms_added_at_the_interface": 0, "wires_outer_layers": [{"atoms": 12, "spacing_from_the_partners_first_layer_A": 1.2}], "pairs_across_the_interface": {"Al-N": {"shortest_A": 2.01, "within_2.3_A": {"pairs_per_nm2": 31.1, "mean_A": 2.02}}, "Al-Ta": {"shortest_A": 3.06, "within_3.49_A": {"pairs_per_nm2": 31.1, "mean_A": 3.08}}, "Sc-N": {"shortest_A": 2.17, "within_2.89_A": {"pairs_per_nm2": 10.4, "mean_A": 2.17}}, "Sc-Ta": {"shortest_A": 3.2, "within_4.08_A": {"pairs_per_nm2": 10.4, "mean_A": 3.2}}}, "work_of_parting_one_layer_within_the_wire_J_m2": 2.63, "found_by": "learned potentials' searches over translations and the number of the wire's formula units, with the lowest forms relaxed in r²SCAN. The orientation and termination were chosen, and the interface was kept sharp."}, "doubts": ["Some of these results are doubtful; see the notes after them."], "in_the_perfect_crystal": [{"defect": "Cl in place of Al, with one Al vacancy", "searched": {"PET-MAD": {"starts": 30, "forms": 9, "paths": 36}, "r²SCAN": {"forms": 3, "paths": 2, "further_tops_looked_at": 4}}, "forms": [{"form": "A", "Cl": {"neighbours_A": {"Sc": [2.52, 2.52], "Al": [2.62, 2.63]}, "next_atom_beyond_those_A": 3.22, "Voronoi_volume_A3": 21.6, "from_the_nearest_Al_site_A": 1.38, "Bader_charge_e": -0.97}, "emptiest_Al_site_before_it_was_emptied": {"neighbours_A": {"Sc": [2.89, 2.89, 2.89, 2.89], "Al": [2.89, 2.89, 2.89, 2.89, 2.89, 2.89, 2.89, 2.89]}, "next_atom_beyond_those_A": 4.09, "Voronoi_volume_A3": 17.1}, "nearest_atom_to_that_site_now_A": 1.51, "Cl_to_that_A": 1.51, "over_the_lowest_form_eV": {"r²SCAN": 0.0}}, {"form": "B", "Cl": {"neighbours_A": {"Sc": [2.79, 2.81, 2.86, 2.88], "Al": [2.8, 2.82, 2.82, 2.83, 3.24, 3.25, 3.26, 3.26]}, "next_atom_beyond_those_A": 3.67, "Voronoi_volume_A3": 18.0, "from_the_nearest_Al_site_A": 0.37, "Bader_charge_e": -1.0}, "emptiest_Al_site_before_it_was_emptied": {"neighbours_A": {"Sc": [2.89, 2.89, 2.89, 2.89], "Al": [2.89, 2.89, 2.89, 2.89, 2.89, 2.89, 2.89, 2.89]}, "next_atom_beyond_those_A": 4.09, "Voronoi_volume_A3": 17.1}, "nearest_atom_to_that_site_now_A": 2.85, "Cl_to_that_A": 4.09, "over_the_lowest_form_eV": {"r²SCAN": 1.08}}], "main_hops": [{"hop": 1, "between_forms": ["B", "A"], "atoms_that_move_A": [["Al", 2.97], ["Cl", 1.66]], "Cl_at_the_top": {"neighbours_A": {"Al": [2.59, 2.8, 2.96, 3.16, 3.21], "Sc": [2.6, 2.75, 3.07]}, "next_atom_beyond_those_A": 3.28, "Voronoi_volume_A3": 19.3, "Bader_charge_e": -1.0}, "top_over_its_two_ends_eV": {"r²SCAN": [0.52, 1.6]}, "top_over_the_lowest_form_eV": {"r²SCAN": 1.6}}], "lowest_route_in_any_direction": {"hops_in_a_repeat": 5, "repeat_A": 4.09, "highest_hop": 1, "migration_barrier_eV": {"r²SCAN": 1.6, "PBEsol": 1.51, "RPBE": 1.41}}}], "at_the_interface": [{"defect": "Cl in place of Al, with one Al vacancy", "searched": {"PET-MAD": {"starts": 84, "forms": 51, "paths": 140}, "r²SCAN": {"forms": 10, "paths": 9, "further_tops_looked_at": 8}}, "forms": [{"form": "A", "Cl": {"height_A": -1.73, "neighbours_A": {"Sc": [2.47, 2.59], "Al": [2.48, 2.82], "N": [2.83, 2.9]}, "next_atom_beyond_those_A": 3.18, "Voronoi_volume_A3": 19.3, "from_the_nearest_Al_site_A": 1.28, "Bader_charge_e": -0.94}, "emptiest_Al_site_before_it_was_emptied": {"height_A": -2.97, "neighbours_A": {"Sc": [2.81, 2.87, 2.89, 2.89], "Al": [2.87, 2.87, 2.91, 2.91, 2.92, 2.92, 2.94, 2.94]}, "next_atom_beyond_those_A": 3.87, "Voronoi_volume_A3": 17.2}, "nearest_atom_to_that_site_now_A": 1.7, "Cl_to_that_A": 1.7, "over_the_lowest_form_eV": {"r²SCAN": 0.0}}, {"form": "B", "Cl": {"height_A": -1.74, "neighbours_A": {"Sc": [2.47, 2.59], "Al": [2.48, 2.81], "N": [2.84, 2.9]}, "next_atom_beyond_those_A": 3.18, "Voronoi_volume_A3": 19.4, "from_the_nearest_Al_site_A": 1.29, "Bader_charge_e": -0.94}, "emptiest_Al_site_before_it_was_emptied": {"height_A": -2.97, "neighbours_A": {"Sc": [2.81, 2.87, 2.89, 2.89], "Al": [2.87, 2.87, 2.91, 2.91, 2.92, 2.92, 2.94, 2.94]}, "next_atom_beyond_those_A": 3.87, "Voronoi_volume_A3": 17.2}, "nearest_atom_to_that_site_now_A": 1.69, "Cl_to_that_A": 1.69, "over_the_lowest_form_eV": {"r²SCAN": 0.0}}, {"form": "C", "Cl": {"height_A": -1.43, "neighbours_A": {"Sc": [2.44, 2.66, 3.01], "Al": [2.47, 2.61, 3.07], "N": [2.73, 2.76, 2.8]}, "next_atom_beyond_those_A": 3.08, "Voronoi_volume_A3": 16.0, "from_the_nearest_Al_site_A": 0.87, "Bader_charge_e": -0.99}, "emptiest_Al_site_before_it_was_emptied": {"height_A": -0.56, "neighbours_A": {"N": [2.01, 2.01, 2.04]}, "next_atom_beyond_those_A": 2.8, "Voronoi_volume_A3": 12.8}, "nearest_atom_to_that_site_now_A": 2.07, "Cl_to_that_A": 2.89, "over_the_lowest_form_eV": {"r²SCAN": 0.08}}, {"form": "D", "Cl": {"height_A": -1.48, "neighbours_A": {"Al": [2.42, 2.49, 2.99], "Sc": [2.48, 2.94, 3.04], "N": [2.71, 2.78, 2.84]}, "next_atom_beyond_those_A": 3.06, "Voronoi_volume_A3": 15.6, "from_the_nearest_Al_site_A": 0.93, "Bader_charge_e": -1.04}, "emptiest_Al_site_before_it_was_emptied": {"height_A": -0.56, "neighbours_A": {"N": [2.01, 2.01, 2.04]}, "next_atom_beyond_those_A": 2.8, "Voronoi_volume_A3": 12.8}, "nearest_atom_to_that_site_now_A": 2.09, "Cl_to_that_A": 5.07, "over_the_lowest_form_eV": {"r²SCAN": 0.38}}, {"form": "E", "Cl": {"height_A": -1.48, "neighbours_A": {"Al": [2.39, 2.54, 3.01], "Sc": [2.49, 2.72], "N": [2.71, 2.74, 2.88]}, "next_atom_beyond_those_A": 3.11, "Voronoi_volume_A3": 15.5, "from_the_nearest_Al_site_A": 0.94, "Bader_charge_e": -1.04}, "emptiest_Al_site_before_it_was_emptied": {"height_A": -0.56, "neighbours_A": {"N": [2.01, 2.01, 2.04]}, "next_atom_beyond_those_A": 2.8, "Voronoi_volume_A3": 12.8}, "nearest_atom_to_that_site_now_A": 2.08, "Cl_to_that_A": 5.64, "over_the_lowest_form_eV": {"r²SCAN": 0.39}}, {"form": "F", "Cl": {"height_A": -1.48, "neighbours_A": {"Al": [2.4, 2.52, 2.95], "Sc": [2.51, 2.65], "N": [2.71, 2.77, 2.93]}, "next_atom_beyond_those_A": 3.1, "Voronoi_volume_A3": 16.0, "from_the_nearest_Al_site_A": 0.97, "Bader_charge_e": -1.02}, "emptiest_Al_site_before_it_was_emptied": {"height_A": -0.56, "neighbours_A": {"N": [2.01, 2.01, 2.04]}, "next_atom_beyond_those_A": 2.8, "Voronoi_volume_A3": 12.8}, "nearest_atom_to_that_site_now_A": 2.07, "Cl_to_that_A": 2.83, "over_the_lowest_form_eV": {"r²SCAN": 0.46}}, {"form": "G", "Cl": {"height_A": -1.48, "neighbours_A": {"Al": [2.4, 2.52, 2.95], "Sc": [2.51, 2.65], "N": [2.7, 2.77, 2.93]}, "next_atom_beyond_those_A": 3.1, "Voronoi_volume_A3": 16.0, "from_the_nearest_Al_site_A": 0.97, "Bader_charge_e": -1.02}, "emptiest_Al_site_before_it_was_emptied": {"height_A": -0.56, "neighbours_A": {"N": [2.01, 2.01, 2.04]}, "next_atom_beyond_those_A": 2.8, "Voronoi_volume_A3": 12.8}, "nearest_atom_to_that_site_now_A": 2.07, "Cl_to_that_A": 2.83, "over_the_lowest_form_eV": {"r²SCAN": 0.47}}], "main_hops": [{"hop": 1, "between_forms": ["G", "F"], "atoms_that_move_A": [["Cl", 2.38]], "Cl_at_the_top": {"height_A": -1.52, "neighbours_A": {"Al": [2.19], "Sc": [2.4], "N": [2.54]}, "next_atom_beyond_those_A": 2.84, "Voronoi_volume_A3": 17.9, "Bader_charge_e": -0.98}, "top_over_its_two_ends_eV": {"r²SCAN": [0.87, 0.87]}, "top_over_the_lowest_form_eV": {"r²SCAN": 1.34}}, {"hop": 2, "between_forms": ["F", "F"], "atoms_that_move_A": [["Al", 2.72]], "Al_at_the_top": {"height_A": -0.93, "neighbours_A": {"N": [1.79]}, "next_atom_beyond_those_A": 2.29, "Voronoi_volume_A3": 16.3, "Bader_charge_e": 0.79}, "top_over_its_two_ends_eV": {"r²SCAN": [1.09, 1.09]}, "top_over_the_lowest_form_eV": {"r²SCAN": 1.55}}, {"hop": 3, "between_forms": ["D", "E"], "atoms_that_move_A": [["Al", 2.9]], "Al_at_the_top": {"height_A": -1.1, "neighbours_A": {"N": [1.85]}, "next_atom_beyond_those_A": 2.51, "Voronoi_volume_A3": 16.7, "Bader_charge_e": 0.43}, "top_over_its_two_ends_eV": {"r²SCAN": [1.28, 1.27]}, "top_over_the_lowest_form_eV": {"r²SCAN": 1.66}}], "lowest_route_along_[10-1]": {"hops_in_a_repeat": 14, "repeat_A": {"[10-1]": 2.89, "[-12-1]": 5.0}, "highest_hop": 3, "migration_barrier_eV": {"r²SCAN": 1.66, "PBEsol": 1.66, "RPBE": 1.33}}, "lowest_route_along_[-12-1]": {"hops_in_a_repeat": 14, "repeat_A": {"[10-1]": 2.89, "[-12-1]": 5.0}, "highest_hop": 3, "migration_barrier_eV": {"r²SCAN": 1.66, "PBEsol": 1.66, "RPBE": 1.33}}}], "result": {"in the perfect crystal": {"migration_barrier_eV": {"r²SCAN": 1.6, "PBEsol": 1.51, "RPBE": 1.41}}, "along [10-1]": {"migration_barrier_eV": {"r²SCAN": 1.66, "PBEsol": 1.66, "RPBE": 1.33}}, "along [-12-1]": {"migration_barrier_eV": {"r²SCAN": 1.66, "PBEsol": 1.66, "RPBE": 1.33}}, "segregation_energy_eV_negative_if_bound": {"r²SCAN": -1.22, "PBEsol": -0.99, "RPBE": -1.07}, "easiest_top_over_the_lowest_state_in_the_perfect_crystal_eV": {"r²SCAN": 0.44, "PBEsol": 0.67, "RPBE": 0.25}, "easiest_direction_less_the_perfect_crystal_eV": {"r²SCAN": 0.06, "PBEsol": 0.15, "RPBE": -0.09}, "agreement": "The methods disagree on the sign. In RPBE the migration barrier is lower along the interface. In r²SCAN and PBEsol the migration barrier is higher along the interface. They span 0.24 eV, or 160% of the largest.", "with_the_segregation_energy_counted": {"about": "That difference plus the segregation energy is the change in the activation energy of the flux that this defect carries, while it's dilute and in equilibrium with the perfect crystal. A strongly bound one soon fills its sites, and then gains less. Another defect may carry more.", "easiest_direction_less_the_perfect_crystal_eV": {"r²SCAN": -1.16, "PBEsol": -0.84, "RPBE": -1.16}, "agreement": "The methods agree on the sign. In r²SCAN, PBEsol and RPBE that flux has a lower activation energy along the interface. They span 0.32 eV, or 28% of the largest."}, "log10_rates": {"about": "The common logarithm of (kT/h) exp(−E/kT), per second, with that migration barrier as E. The prefactor is assumed, and entropies and correlation are left out, so it may be off by a few powers of ten. It's for a defect that is already there.", "at_100_C": {"easiest direction": {"r²SCAN": -9.5, "PBEsol": -9.5, "RPBE": -5.1, "spread": 4.4}, "perfect crystal": {"r²SCAN": -8.7, "PBEsol": -7.5, "RPBE": -6.2, "spread": 2.5}}, "at_400_C": {"easiest direction": {"r²SCAN": 0.7, "PBEsol": 0.7, "RPBE": 3.2, "spread": 2.5}, "perfect crystal": {"r²SCAN": 1.2, "PBEsol": 1.8, "RPBE": 2.6, "spread": 1.4}}}}, "structures": {"of": "Cl in place of Al, with one Al vacancy, at the interface, relaxed in r²SCAN", "cell_A": [[8.6688, 5.0049, 0.0], [-8.6688, 5.0049, 0.0], [-2.8896, 1.6683, 22.9648]], "interface_at_z_A": 11.48, "symbols": "Sc Ta Ta Ta Ta N N N N Sc Ta Ta Ta Ta N N N N Sc Ta Ta Ta Ta N N N N Al Al Al Al Al Al Al Al Al Sc Sc Sc Sc Sc N N N N Ta Ta Ta Ta N N N N Ta Ta Ta Ta N N N N Sc Sc Sc Sc Sc N N N N Ta Ta Ta Ta N N N N Ta Ta Ta Ta N N N N Sc Sc Sc Sc Sc N N N N Ta Ta Ta Ta N N N N Ta Ta Ta Ta N N N N Al Al Al Al Al Al Al Al Al Al Al Al Al Al Al Al Al Al Al Al Al Al Al Al Al Al Al Al Al Al Al Al Al Al Al Al Al Al Al Al Al Al Al Cl", "lowest_form_A": [[-2.89, 5.0, 22.12], [-0.0, 1.66, 19.3], [1.45, 4.17, 19.3], [2.89, 1.67, 19.3], [-1.45, 4.17, 19.3], [-1.4, 5.86, 20.74], [-2.89, 3.28, 20.74], [-4.38, 5.86, 20.74], [-0.0, 3.34, 20.67], [-5.78, 10.01, 22.12], [-2.89, 6.67, 19.3], [-1.44, 9.18, 19.3], [-0.0, 6.67, 19.3], [-4.34, 9.18, 19.3], [-4.29, 10.87, 20.74], [-5.78, 8.29, 20.74], [-7.27, 10.87, 20.74], [-2.89, 8.34, 20.67], [-0.0, 10.01, 22.12], [2.89, 6.67, 19.3], [4.34, 9.18, 19.3], [5.78, 6.67, 19.3], [1.44, 9.18, 19.3], [1.49, 10.87, 20.74], [-0.0, 8.29, 20.74], [-1.49, 10.87, 20.74], [2.89, 8.34, 20.67], [1.42, 2.52, 21.87], [-0.0, 4.97, 21.87], [-1.42, 2.52, 21.87], [-1.47, 7.52, 21.87], [-2.89, 9.98, 21.87], [-4.31, 7.52, 21.87], [4.31, 7.52, 21.87], [2.89, 9.98, 21.87], [1.47, 7.52, 21.87], [2.9, 1.68, 1.32], [-2.87, 5.03, 3.77], [0.0, 3.34, 6.07], [2.93, 1.68, 8.51], [-2.79, 5.02, 10.83], [-1.46, 5.9, 12.15], [-2.88, 3.3, 12.1], [-4.36, 5.85, 12.1], [-0.0, 3.2, 12.11], [-0.0, 1.64, 13.53], [1.42, 4.18, 13.47], [2.89, 1.66, 13.52], [-1.43, 4.17, 13.47], [-1.45, 5.83, 14.96], [-2.88, 3.34, 14.96], [-4.33, 5.83, 14.97], [-0.0, 3.33, 14.95], [-0.0, 1.66, 16.41], [1.44, 4.17, 16.4], [2.89, 1.67, 16.41], [-1.44, 4.17, 16.4], [-1.45, 5.84, 17.85], [-2.89, 3.34, 17.85], [-4.33, 5.84, 17.85], [0.0, 3.34, 17.85], [0.01, 6.69, 1.31], [-5.76, 10.02, 3.77], [-2.87, 8.36, 6.17], [0.05, 6.79, 8.46], [-5.91, 10.01, 10.79], [-4.32, 10.85, 12.08], [-5.8, 8.31, 12.09], [-7.2, 10.92, 12.17], [-2.92, 8.35, 11.99], [-2.9, 6.68, 13.51], [-1.45, 9.17, 13.51], [-0.0, 6.66, 13.5], [-4.35, 9.18, 13.5], [-4.34, 10.84, 14.97], [-5.79, 8.35, 14.96], [-7.22, 10.84, 14.96], [-2.9, 8.34, 14.96], [-2.89, 6.67, 16.4], [-1.45, 9.17, 16.41], [-0.0, 6.67, 16.4], [-4.34, 9.17, 16.4], [-4.34, 10.84, 17.85], [-5.78, 8.34, 17.85], [-7.22, 10.84, 17.85], [-2.89, 8.34, 17.85], [5.79, 6.69, 1.31], [0.02, 10.04, 3.77], [2.9, 8.38, 6.15], [5.84, 6.73, 8.5], [0.01, 9.96, 10.76], [1.48, 10.82, 12.12], [-0.0, 8.3, 12.12], [-1.48, 10.83, 12.11], [2.92, 8.35, 11.99], [2.9, 6.68, 13.51], [4.35, 9.18, 13.5], [5.78, 6.67, 13.52], [1.45, 9.17, 13.51], [1.45, 10.83, 14.97], [-0.0, 8.34, 14.97], [-1.45, 10.83, 14.97], [2.89, 8.34, 14.96], [2.89, 6.67, 16.4], [4.34, 9.17, 16.4], [5.78, 6.67, 16.41], [1.44, 9.17, 16.41], [1.44, 10.84, 17.85], [-0.0, 8.34, 17.85], [-1.44, 10.84, 17.85], [2.89, 8.34, 17.85], [-1.46, 4.2, 1.42], [0.01, 1.65, 1.42], [1.49, 4.2, 1.42], [1.47, 2.52, 3.75], [0.02, 5.04, 3.74], [-1.45, 2.51, 3.73], [4.37, 0.86, 6.14], [2.9, 3.38, 6.18], [1.49, 0.9, 6.14], [-1.54, 4.19, 8.3], [0.02, 1.73, 8.52], [1.42, 2.41, 11.01], [-1.43, 2.44, 10.99], [-4.34, 9.2, 1.43], [-2.88, 6.66, 1.43], [-1.41, 9.2, 1.42], [-1.42, 7.54, 3.75], [-2.87, 10.04, 3.76], [-4.32, 7.52, 3.78], [1.48, 5.85, 6.14], [0.02, 8.37, 6.09], [-1.37, 5.87, 6.11], [-4.31, 9.22, 8.53], [-2.84, 6.72, 8.54], [-1.46, 9.23, 8.5], [-1.42, 7.47, 10.99], [-2.91, 10.06, 10.93], [-4.41, 7.49, 10.92], [1.43, 9.2, 1.43], [2.9, 6.66, 1.43], [4.37, 9.21, 1.42], [4.35, 7.52, 3.75], [2.91, 10.04, 3.76], [1.44, 7.52, 3.76], [7.24, 5.86, 6.11], [5.78, 8.33, 6.07], [4.37, 5.87, 6.12], [1.48, 9.23, 8.48], [2.96, 6.76, 8.5], [4.33, 9.18, 8.53], [4.41, 7.47, 10.93], [2.92, 10.06, 10.93], [1.43, 7.48, 11.01], [0.4, 4.72, 9.75]], "top_of_the_easiest_route_A": [[-2.89, 5.0, 22.12], [0.0, 1.66, 19.3], [1.45, 4.17, 19.3], [2.89, 1.67, 19.3], [-1.45, 4.17, 19.3], [-1.4, 5.86, 20.74], [-2.89, 3.28, 20.74], [-4.38, 5.86, 20.74], [0.0, 3.34, 20.67], [-5.78, 10.01, 22.12], [-2.89, 6.67, 19.3], [-1.44, 9.18, 19.3], [0.0, 6.67, 19.3], [-4.34, 9.18, 19.3], [-4.29, 10.87, 20.74], [-5.78, 8.29, 20.74], [-7.27, 10.87, 20.74], [-2.89, 8.34, 20.67], [0.0, 10.01, 22.12], [2.89, 6.67, 19.3], [4.34, 9.18, 19.3], [5.78, 6.67, 19.3], [1.44, 9.18, 19.3], [1.49, 10.87, 20.74], [0.0, 8.29, 20.74], [-1.49, 10.87, 20.74], [2.89, 8.34, 20.67], [1.42, 2.52, 21.87], [0.0, 4.97, 21.87], [-1.42, 2.52, 21.87], [-1.47, 7.52, 21.87], [-2.89, 9.98, 21.87], [-4.31, 7.52, 21.87], [4.31, 7.52, 21.87], [2.89, 9.98, 21.87], [1.47, 7.52, 21.87], [2.87, 1.69, 1.31], [-2.92, 5.03, 3.74], [-0.04, 3.35, 6.05], [2.85, 1.74, 8.5], [-2.88, 5.09, 10.86], [-1.47, 5.87, 12.2], [-2.87, 3.3, 12.09], [-4.36, 5.78, 12.16], [0.0, 3.22, 12.13], [0.02, 1.64, 13.55], [1.43, 4.18, 13.49], [2.91, 1.67, 13.51], [-1.42, 4.17, 13.49], [-1.45, 5.83, 14.98], [-2.88, 3.33, 14.98], [-4.33, 5.82, 14.98], [0.0, 3.33, 14.97], [0.0, 1.66, 16.42], [1.45, 4.17, 16.4], [2.89, 1.67, 16.41], [-1.44, 4.17, 16.4], [-1.45, 5.84, 17.86], [-2.89, 3.34, 17.86], [-4.33, 5.84, 17.86], [0.0, 3.34, 17.85], [-0.02, 6.69, 1.31], [-5.81, 10.04, 3.74], [-2.92, 8.38, 6.06], [-0.04, 6.82, 8.44], [-5.8, 9.99, 10.88], [-4.34, 10.88, 12.14], [-5.83, 8.32, 12.14], [-7.2, 10.91, 12.16], [-2.8, 8.29, 12.11], [-2.91, 6.66, 13.52], [-1.44, 9.19, 13.51], [0.01, 6.66, 13.54], [-4.33, 9.17, 13.45], [-4.33, 10.83, 14.97], [-5.78, 8.35, 14.96], [-7.21, 10.84, 14.98], [-2.89, 8.34, 14.96], [-2.89, 6.67, 16.41], [-1.44, 9.17, 16.41], [0.0, 6.67, 16.41], [-4.33, 9.17, 16.39], [-4.33, 10.84, 17.86], [-5.78, 8.34, 17.86], [-7.22, 10.84, 17.86], [-2.89, 8.34, 17.85], [5.76, 6.69, 1.3], [-0.03, 10.04, 3.74], [2.84, 8.38, 6.15], [5.72, 6.71, 8.48], [-0.11, 9.99, 10.81], [1.48, 10.83, 12.1], [0.04, 8.31, 12.15], [-1.42, 10.86, 12.18], [2.9, 8.35, 11.97], [2.9, 6.67, 13.52], [4.35, 9.16, 13.52], [5.78, 6.65, 13.51], [1.46, 9.17, 13.52], [1.46, 10.83, 14.99], [0.01, 8.34, 14.98], [-1.44, 10.84, 14.98], [2.9, 8.34, 14.98], [2.9, 6.67, 16.41], [4.34, 9.17, 16.41], [5.78, 6.67, 16.41], [1.45, 9.17, 16.41], [1.45, 10.84, 17.86], [0.0, 8.34, 17.86], [-1.44, 10.84, 17.86], [2.89, 8.34, 17.86], [-1.49, 4.21, 1.4], [-0.02, 1.65, 1.41], [1.45, 4.21, 1.41], [1.42, 2.52, 3.71], [-0.03, 5.05, 3.72], [-1.49, 2.52, 3.71], [4.3, 0.86, 6.11], [2.85, 3.31, 6.03], [1.41, 0.87, 6.11], [-1.63, 4.19, 8.23], [-0.06, 1.76, 8.52], [1.47, 4.19, 8.28], [1.46, 2.48, 11.06], [-1.44, 2.42, 11.07], [-4.38, 9.22, 1.4], [-2.91, 6.66, 1.41], [-1.44, 9.21, 1.41], [-1.47, 7.54, 3.72], [-2.92, 10.06, 3.72], [-4.37, 7.53, 3.72], [1.4, 5.88, 6.1], [-0.04, 8.38, 6.07], [-1.46, 5.89, 6.07], [-4.49, 9.31, 8.25], [-2.94, 6.7, 8.38], [-1.51, 9.24, 8.39], [-1.3, 7.41, 11.13], [-3.44, 8.5, 10.39], [1.4, 9.21, 1.41], [2.87, 6.66, 1.41], [4.34, 9.21, 1.42], [4.29, 7.54, 3.72], [2.86, 10.05, 3.74], [1.42, 7.54, 3.73], [7.18, 5.88, 6.1], [5.71, 8.32, 6.04], [4.3, 5.9, 6.06], [1.4, 9.27, 8.48], [2.84, 6.74, 8.54], [4.28, 9.23, 8.53], [4.4, 7.43, 11.01], [2.93, 10.09, 11.01], [1.44, 7.46, 11.01], [-0.17, 4.86, 9.99]]}, "notes_on_the_results": {"doubts": ["At the interface a lone Al vacancy's lowest form has antisites in r²SCAN. Those weren't sought systematically beside the guest, so the pair may be only metastable, and its values don't compare with that vacancy's."]}, "run_times": ["search for forms and paths on the learned potential PET-MAD (155 atoms): 709 s on 16 vCPUs (Intel Xeon).", "r²SCAN relaxations of forms, paths and saddles in the DFT code, 9 runs (155 atoms): 11 to 103 s each on one H100.", "force constants on the learned potential PET-MAD, from which DFT's optimiser starts, 6 runs (155 atoms): 50 to 244 s each on 8 vCPUs (AMD EPYC, Intel Xeon).", "search for forms and paths on the learned potential PET-MAD, 12 runs (107 to 155 atoms): 2 to 371 s each on 8 vCPUs (AMD EPYC, Intel Xeon).", "r²SCAN single point, with a search for lower electronic states, in the DFT code, 10 runs (155 atoms): 45 to 71 s each on one H100.", "PBEsol stresses of the perfect crystal, for its lattice, in the DFT code (4 atoms): 5 s on 16 vCPUs (AMD EPYC).", "PBEsol single point, with a search for lower electronic states, in the DFT code, 3 runs (155 atoms): 22 to 25 s each on one H100.", "RPBE stresses of the perfect crystal, for its lattice, in the DFT code (4 atoms): 5 s on 16 vCPUs (AMD EPYC).", "RPBE single point, with a search for lower electronic states, in the DFT code, 3 runs (155 atoms): 24 s each on one H100.", "r²SCAN single point, with a search for lower electronic states, in the DFT code (156 atoms): 55 s on one H200.", "PBEsol single point, with a search for lower electronic states, in the DFT code (156 atoms): 21 s on one H200.", "RPBE single point, with a search for lower electronic states, in the DFT code (156 atoms): 22 s on one H200.", "r²SCAN relaxations of forms, paths and saddles in the DFT code, 6 runs (107 atoms): 58 to 524 s each on 8 vCPUs (AMD EPYC, AMD EPYC 9755, Intel Xeon).", "r²SCAN single point, with a search for lower electronic states, in the DFT code, 4 runs (107 to 108 atoms): 396 to 530 s each on 8 vCPUs (AMD EPYC, AMD EPYC 9755, Intel Xeon).", "PBEsol single point, with a search for lower electronic states, in the DFT code, 3 runs (107 to 108 atoms): 115 to 172 s each on 8 vCPUs (AMD EPYC, AMD EPYC 9755).", "RPBE single point, with a search for lower electronic states, in the DFT code, 3 runs (107 to 108 atoms): 118 to 178 s each on 8 vCPUs (AMD EPYC, AMD EPYC 9755, Intel Xeon 6975P-C)."]}